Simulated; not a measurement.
{"material": "Fm-3m Al(110) on Imma Ca₃GeO(121)", "family": "metals on semiconductors and insulators", "design": {"substrate": "Ca3GeO", "film": "Al", "fit": 1}, "method": "One abrupt interface between two stoichiometric slabs in vacuum, at 0 K, with the film strained to the substrate. Indices are on the axes of each space group's standard setting. Each crystal was relaxed beforehand in r²SCAN+rVV10 in VASP. The learned potential PET-MAD ranked its faces and endings, and with D3 chose the arrangement, and but for magnetic metals and some other magnets set the film's thinning and inner displacements and each slab's far face, which DFT holds as they are. r²SCAN+rVV10 in our DFT code (PAW, 480 eV, dipole correction) relaxed up to 6 Å on each side of the interface, and the same atoms of each slab alone, for up to three pairs of endings. The values are those of the pair with the highest work of separation less the cost of its two cuts, which is the potential's less what the bare slabs gain in DFT. Band edges are those of the unstrained bulk crystals in HSE06, plus any spin–orbit shift from r²SCAN in VASP, lined up by the atoms' potentials in each slab's middle, and followed to the interface along any field there.", "check_against_measurements": {"summary": "The barriers were compared with published measurements on 249 pairs, whatever face was measured and with a pair's two barriers related by its measured gap, and were 0.45 eV off for electrons and 0.53 for holes (root mean square), with the largest misses on wide gaps. Their differences between two substrates under one metal beat predicting none, though for electrons only narrowly without the gaps of over 5 eV, but those between two metals on one substrate didn't: they were 0.44 eV off against 0.38, though 70% of those measured at 0.2 eV or more had the right sign. The works were compared with those of 62 pairs, mostly from liquid drops on ceramics or glass and then raised by 28% (the median by which the solid metals' calculated surface energies exceed their liquids' measured surface tensions), and were 0.76 J/m² too high on average, most of all on nitrides, SiC and diamond, and their differences were worse than predicting none (1.04 against 0.54 J/m²). The dipole is unchecked. Where two metals' barriers were calculated to differ by 0.65 eV or more, the measured difference was typically a third of that, so a ranking of metals is the calculation's, and may not hold in real contacts. The 25 electron barriers that were calculated at 0.6 eV or less, with 1.5 eV or more for holes, were 0.5 eV too low on average. About a fifth of the library was added after this comparison: most of its magnets, ordered alloys and semimetals, every crystal of over 24 atoms, and those with Pr, Nd or a noble gas. Eleven electron barriers with those metals, seven of them Cr's, were then 0.77 eV off, or 0.43 without Cr on BN, which was 2.2 eV too low. Three more were stopped unfinished.", "properties": {"electron barrier": {"bar": "missed, with an error in a change of substrate of 0.63 eV, against a bar of 0.40 and 1.31 for predicting no change", "least_change_taken_as_resolved": "0.65 eV"}, "hole barrier": {"bar": "missed, with an error in a change of substrate of 0.80 eV, against a bar of 0.40 and 1.71 for predicting no change", "least_change_taken_as_resolved": "0.8 eV"}}, "failed": {"a barrier's change between two metals on one substrate": "an error of 0.44 eV, against a bar of 0.40 and 0.38 for predicting no change", "work of separation": "an error in a change of 1.04 J/m², against a bar of 0.45 and 0.54 for predicting no change"}}, "known_limit": "Against measurements of liquid metals on crystals with a gap, this method's works of separation did worse than predicting no change. They are those of ideal, clean faces, and can be many times the measured ones, above all on diamond, SiC and nitrides. Our DFT code often warns that a k-mesh, which is shifted off Γ, lacks the crystal's symmetry. For 107 bulk crystals with that warning, the HSE06 gaps were within 0.1 eV of VASP's. Its effect on the slabs is untested.", "warnings": ["Nothing tests how far the two crystals would react in time, or whether this interface could be grown. Other faces, endings or oxygen contents can give very different values."], "caution": "Some of these results are doubtful; see the notes after them.", "substrate": {"formula": "Ca3GeO", "space_group": "Imma", "lattice_lengths_A": [6.639, 9.387, 6.67], "face": "(121)", "cells_in_the_ending": 1, "outer_planes_before_relaxing": "Ca₂, Ca₂Ge₂O₂ at 1.5 Å (the cut goes through a plane of Ca₄, and leaves it partly filled, with Ca₂)", "on_the_relaxed_bare_face": "each element's outermost atom lies at a depth of 0.0 Å for Ca, 1.2 Å for O and 1.4 Å for Ge", "hse06_gap_eV": 0.61, "r2scan_rvv10_gap_without_spin_orbit_coupling_eV": 0.4, "spin_orbit_coupling_included": true, "bare_ionisation_energy_eV": 1.89, "bare_electron_affinity_eV": 1.28}, "film": {"formula": "Al", "space_group": "Fm-3m", "lattice_lengths_A": [3.978, 3.978, 3.978], "face": "(110)", "cells_in_the_ending": 1, "outer_planes_before_relaxing": "Al, Al at 1.4 Å, Al at 2.8 Å", "note": "The lattice lengths are the unstrained crystal's, and the bare levels the strained film's.", "bare_work_function_eV": 3.96}, "fit": "6 cells of Al(110) on 1 of Ca₃GeO(121), with [1-1-1] along [1-11], in 62.5 Å² and 124 atoms; the film is strained by −3.3% and −3.6% in the plane and +3.8% along its normal", "values": {"electron_barrier_eV": 0.84, "hole_barrier_eV": -0.23, "work_of_separation_J_per_m2": 1.1, "shortest_distance_across_A": 2.71, "interface_dipole_eV": 1.84}, "standard_errors": {"electron_barrier_eV": 0.23, "hole_barrier_eV": 0.23, "interface_dipole_eV": 0.23}, "definitions": {"electron_barrier_eV": "The substrate's conduction edge less the Fermi level.", "hole_barrier_eV": "The Fermi level less the substrate's valence edge.", "work_of_separation_J_per_m2": "The energy to part the interface into two relaxed slabs, with the film still strained.", "shortest_distance_across_A": "The shortest distance between an atom of the substrate and one of the film.", "interface_dipole_eV": "How far joining raises the film's levels against the substrate's, from where a common vacuum level puts them.", "standard_errors": "Rough allowances for tied endings, a field in a slab, charge in r²SCAN's bands or a semimetal's gap on the k-mesh. They aren't statistical, and leave out the method's own error."}, "search": ["the learned potential PET-MAD, with D3's dispersion, relaxed 32 placings of 2 pairs of endings, and has a work of separation of 1.20 J/m² for this one", "Ca₃GeO ends, before relaxing and in one cell of its face, in Ca₂, Ca₂Ge₂O₂ at 1.5 Å (the cut goes through a plane of Ca₄, and leaves it partly filled, with Ca₂)"], "other_endings": ["in the same DFT with Ca₃GeO ending in Ca₂, Ca₂Ge₂O₂ at 1.8 Å (the cut goes through a plane of Ca₄, and leaves it partly filled, with Ca₂), which ranks 0.10 J/m² behind: electron barrier 0.84 eV, hole barrier −0.23 eV, dipole +1.83 eV and work of separation 1.09 J/m², with a bare ionisation energy of 1.90 eV for Ca₃GeO and Al–Ge nearest across (its joined cell's furthest atom, of Ca, moved 0.98 Å; less sure, for charge in r²SCAN's own bands and a negative barrier)"], "bonding": "shortest distance across 2.71 Å (Al–Ge, the film's atom first); contacts within 1.17 times their covalent radii and 0.7 Å of both atoms' shortest: Al–Ge 3.2 per nm² at 2.71–2.82 Å, Al–Ca 16.0 per nm² at 2.88–3.38 Å", "structure": {"cell_A": [[6.646, 0.0, 0.0], [-0.031, 9.411, 0.0], [0.0, 0.0, 50.4]], "symbols": "Ca Ca Ca Ge O O Ge Ca Ca Ca Ca Ca Ca Ge O O Ge Ca Ca Ca Ca Ca Ca Ge O O Ge Ca Ca Ca Ca Ca Ca Ge O O Ge Ca Ca Ca Ca Ca Ca Ge O O Ge Ca Ca Ca Ca Ca Ca Ge O O Ge Ca Ca Ca Ca Ca Ca Ge O O Ge Ca Ca Ca Al Al Al Al Al Al Al Al Al Al Al Al Al Al Al Al Al Al Al Al Al Al Al Al Al Al Al Al Al Al Al Al Al Al Al Al Al Al Al Al Al Al Al Al Al Al Al Al Al Al Al Al Al Al", "substrate_atoms": 70, "positions_from_the_learned_potential_A": [[4.38, 9.37, 7.25], [2.3, 4.64, 7.25], [6.58, 6.98, 8.4], [3.36, 6.98, 8.63], [0.32, 4.64, 8.45], [6.35, 9.33, 8.44], [3.34, 2.27, 8.61], [0.11, 2.27, 8.48], [4.92, 4.6, 9.88], [1.77, 9.24, 9.88], [1.56, 4.78, 10.36], [5.13, 9.37, 10.37], [3.22, 2.29, 11.69], [0.04, 2.29, 11.78], [3.3, 9.36, 11.81], [3.38, 4.64, 11.81], [0.02, 7.01, 11.79], [3.47, 7.0, 11.88], [1.52, 9.36, 13.29], [5.15, 4.45, 13.3], [4.88, 0.15, 13.58], [1.83, 4.66, 13.58], [6.51, 7.01, 14.95], [3.34, 7.01, 15.09], [0.02, 4.66, 15.1], [0.0, 9.37, 15.1], [3.35, 2.32, 15.1], [0.17, 2.31, 15.24], [4.85, 4.67, 16.62], [1.8, 9.17, 16.62], [1.53, 4.87, 16.9], [5.13, 9.37, 16.91], [3.2, 2.32, 18.28], [0.02, 2.31, 18.42], [3.32, 9.38, 18.42], [3.33, 4.67, 18.42], [-0.0, 7.03, 18.43], [3.47, 7.03, 18.57], [1.51, 9.38, 19.94], [5.13, 4.48, 19.94], [4.86, 0.17, 20.23], [1.81, 4.68, 20.23], [6.5, 7.04, 21.6], [3.32, 7.03, 21.74], [0.0, 4.68, 21.75], [-0.01, 9.39, 21.75], [3.33, 2.34, 21.75], [0.15, 2.33, 21.89], [4.84, 4.69, 23.26], [1.79, 9.19, 23.26], [1.52, 4.89, 23.55], [5.11, 9.4, 23.55], [3.23, 2.34, 24.93], [0.01, 2.35, 25.0], [3.32, 9.41, 25.05], [3.29, 4.69, 25.05], [-0.02, 7.06, 25.03], [3.42, 7.05, 25.22], [1.49, 0.05, 26.46], [5.16, 4.55, 26.47], [4.94, 0.12, 27.01], [1.71, 4.65, 27.0], [6.61, 7.07, 28.52], [3.3, 7.06, 28.23], [6.43, 4.71, 28.27], [0.18, 9.41, 28.27], [3.32, 2.36, 28.33], [0.03, 2.36, 28.82], [4.49, 4.8, 29.55], [2.12, 9.33, 29.55], [1.08, 0.78, 43.15], [3.27, 9.4, 41.73], [3.28, 7.05, 40.24], [3.27, 9.41, 38.8], [1.08, 0.78, 37.33], [3.31, 9.35, 35.83], [1.1, 0.72, 34.44], [3.19, 0.06, 32.72], [0.82, 1.16, 31.77], [1.07, 5.48, 43.15], [3.28, 4.7, 41.73], [3.29, 2.35, 40.24], [3.29, 4.7, 38.8], [1.07, 5.49, 37.33], [3.25, 4.76, 35.83], [1.03, 5.63, 34.3], [3.39, 4.65, 32.72], [1.12, 5.29, 31.41], [3.29, 2.35, 43.15], [5.51, 1.56, 41.73], [5.49, 8.62, 40.24], [5.51, 1.56, 38.8], [3.29, 2.35, 37.33], [5.54, 1.53, 35.92], [3.29, 2.35, 34.56], [5.35, 1.46, 33.24], [3.26, 2.38, 31.05], [3.28, 7.05, 43.15], [5.49, 6.27, 41.73], [5.5, 3.92, 40.24], [5.5, 6.27, 38.8], [3.28, 7.05, 37.33], [5.49, 6.27, 35.86], [3.28, 7.06, 34.26], [5.48, 6.27, 32.57], [3.27, 7.04, 31.1], [5.5, 3.91, 43.15], [1.07, 3.13, 41.73], [1.08, 0.78, 40.24], [1.08, 3.13, 38.8], [5.5, 3.92, 37.33], [1.05, 3.16, 35.92], [5.49, 3.97, 34.45], [1.23, 3.23, 33.24], [5.75, 3.52, 31.77], [5.49, 8.62, 43.15], [1.06, 7.83, 41.73], [1.07, 5.48, 40.24], [1.06, 7.84, 38.8], [5.49, 8.62, 37.33], [1.07, 7.83, 35.86], [5.53, 8.47, 34.3], [1.07, 7.84, 32.56], [5.42, 8.8, 31.42]], "relaxed_positions_A": [[4.38, 9.37, 7.25], [2.3, 4.64, 7.25], [6.58, 6.98, 8.4], [3.36, 6.98, 8.63], [0.32, 4.64, 8.45], [6.35, 9.33, 8.44], [3.34, 2.27, 8.61], [0.11, 2.27, 8.48], [4.92, 4.6, 9.88], [1.77, 9.24, 9.88], [1.56, 4.78, 10.36], [5.13, 9.37, 10.37], [3.22, 2.29, 11.69], [0.04, 2.29, 11.78], [3.3, 9.36, 11.81], [3.38, 4.64, 11.81], [0.02, 7.01, 11.79], [3.47, 7.0, 11.88], [1.52, 9.36, 13.29], [5.15, 4.45, 13.3], [4.88, 0.15, 13.58], [1.83, 4.66, 13.58], [6.51, 7.01, 14.95], [3.34, 7.01, 15.09], [0.02, 4.66, 15.1], [0.0, 9.37, 15.1], [3.35, 2.32, 15.1], [0.17, 2.31, 15.24], [4.85, 4.67, 16.62], [1.8, 9.17, 16.62], [1.53, 4.87, 16.9], [5.13, 9.37, 16.91], [3.2, 2.32, 18.28], [0.02, 2.31, 18.42], [3.32, 9.38, 18.42], [3.33, 4.67, 18.42], [-0.0, 7.03, 18.43], [3.47, 7.03, 18.57], [1.51, 9.38, 19.94], [5.13, 4.48, 19.94], [4.86, 0.17, 20.23], [1.81, 4.68, 20.23], [6.5, 7.04, 21.6], [3.32, 7.03, 21.74], [0.0, 4.68, 21.75], [-0.01, 9.39, 21.75], [3.33, 2.34, 21.75], [0.15, 2.33, 21.89], [4.84, 4.69, 23.26], [1.79, 9.19, 23.26], [1.52, 4.89, 23.55], [5.11, 9.4, 23.55], [3.23, 2.34, 24.93], [0.01, 2.35, 25.02], [3.32, 9.4, 25.05], [3.29, 4.69, 25.06], [-0.02, 7.06, 25.06], [3.41, 7.05, 25.2], [1.48, 0.04, 26.46], [5.16, 4.56, 26.47], [4.93, 0.11, 26.99], [1.71, 4.67, 26.98], [6.61, 7.06, 28.5], [3.31, 7.06, 28.26], [6.44, 4.71, 28.27], [0.17, 9.41, 28.27], [3.32, 2.36, 28.33], [0.03, 2.36, 28.77], [4.5, 4.78, 29.54], [2.11, 9.34, 29.54], [1.08, 0.77, 43.27], [3.27, 9.4, 41.85], [3.28, 7.05, 40.36], [3.27, 9.4, 38.92], [1.08, 0.78, 37.45], [3.31, 9.34, 35.9], [1.1, 0.71, 34.5], [3.19, 0.04, 32.73], [0.82, 1.15, 31.8], [1.07, 5.48, 43.27], [3.28, 4.69, 41.85], [3.29, 2.34, 40.36], [3.29, 4.7, 38.92], [1.07, 5.48, 37.45], [3.25, 4.76, 35.9], [1.01, 5.64, 34.33], [3.39, 4.66, 32.73], [1.13, 5.3, 31.43], [3.29, 2.34, 43.27], [5.51, 1.56, 41.85], [5.49, 8.62, 40.36], [5.51, 1.56, 38.92], [3.29, 2.34, 37.45], [5.53, 1.53, 36.0], [3.29, 2.34, 34.62], [5.35, 1.46, 33.28], [3.28, 2.36, 31.04], [3.28, 7.05, 43.27], [5.49, 6.26, 41.85], [5.5, 3.91, 40.36], [5.5, 6.27, 38.92], [3.28, 7.05, 37.45], [5.49, 6.28, 35.96], [3.28, 7.05, 34.28], [5.48, 6.27, 32.55], [3.28, 7.05, 31.07], [5.5, 3.91, 43.27], [1.07, 3.12, 41.85], [1.08, 0.77, 40.36], [1.08, 3.13, 38.92], [5.5, 3.91, 37.45], [1.06, 3.16, 36.0], [5.48, 3.98, 34.5], [1.24, 3.22, 33.27], [5.76, 3.53, 31.81], [5.49, 8.61, 43.27], [1.06, 7.83, 41.85], [1.07, 5.48, 40.36], [1.06, 7.83, 38.92], [5.49, 8.62, 37.45], [1.07, 7.82, 35.96], [5.55, 8.46, 34.34], [1.08, 7.82, 32.54], [5.42, 8.79, 31.43]], "largest_force_eV_per_A": 0.022}, "notes_on_the_results": {"warnings": ["Ca₃GeO's bare levels, and so the dipole, are those of its partly filled plane, and may be far from a real surface's. So may the line-up, where the crystals hardly bond.", "The Fermi level has reached r²SCAN's own valence band, whose carriers hold it back, so the barriers are less sure. The edges are read just behind the relaxed atoms.", "A negative barrier's size isn't reliable, since the edges were corrected after the charge had settled, and the k-mesh misses the band's extremum. It means that there is little or no barrier, and that the other is about the gap."]}, "run_times": ["structure search with the learned potential PET-MAD and D3 (124 atoms): 286 s on 16 vCPUs (AMD EPYC).", "r²SCAN+rVV10 potentials and edges of a bulk crystal in our DFT code (10 atoms): 11 s on 16 vCPUs (AMD EPYC).", "HSE06 band edges of a bulk crystal in our DFT code (10 atoms): 8 s on 16 vCPUs (AMD EPYC).", "r²SCAN+rVV10 relaxation of a slab in our DFT code, 3 runs (54 to 124 atoms): 55 to 669 s each on 16 vCPUs (Intel Xeon).", "r²SCAN+rVV10 single point of a slab in our DFT code, 3 runs (54 to 124 atoms): 43 to 228 s each on 16 vCPUs (AMD EPYC).", "r²SCAN+rVV10 relaxation of a slab in our DFT code, 2 runs (70 atoms): 221 to 652 s each on 16 vCPUs (AMD EPYC, Intel Xeon).", "r²SCAN+rVV10 single point of a slab in our DFT code, 2 runs (70 atoms): 281 to 385 s each on 16 vCPUs (AMD EPYC)."]}